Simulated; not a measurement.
{"property": "how strain changes a point defect's energies", "host": "zinc-blende GaAs", "formula": "GaAs", "defect": "O on a site of As paired with Sn on a site of Ga", "symbol": "O_As–Sn_Ga", "method": "Plane-wave PAW DFT, in a supercell of 256 sites with one k-point away from Γ, Gaussian smearing of 0.01 eV and no symmetry, at 0 K and without vibrations, dispersion or spin–orbit coupling. Each charge starts from its own lowest site, structure and spin, which a search of many sites, rebonded shapes and random moves had found in r²SCAN and HSE06, without strain and with an older build. HSE06 relaxed the atoms to 0.005 eV/Å without strain, and to 0.01 at each strain of the series. DD-r²SCAN and r²SCAN each moved the atoms again, without strain. Each method has its own lattice and elastic constants, and its cutoff's middle is 510 eV in HSE06, 570 eV in DD-r²SCAN and 570 eV in r²SCAN. DD-r²SCAN is a dielectric-dependent global hybrid on r²SCAN, whose 8.6% of exact exchange is the inverse of r²SCAN's optical permittivity. G₀W₀ gives only the slope of the host's gap, on r²SCAN's orbitals and lattice and among 6×6×6 k-points, and warned that its gap or screening isn't converged. Each relaxed cell was searched for lower electronic states. A strained one starts from the unstrained structure and magnetic order, so another form may come lower under strain. Dipoles come from the stress less the perfect supercell's, averaged over the defect's own symmetry. Charged formation energies have Kumagai and Oba's correction, with r²SCAN's static permittivity and its slope in the strain. Their dipoles take the band edge's own slope, in place of the program's estimated offset.", "known_error": "Against measurements, and as a share of their mean size, HSE06 missed the volumes of 12 dopants in Si, Ge, GaAs and diamond by 20% on average, the pressure shifts of 16 levels in Si, Ge, GaAs and InP by 19%, and the traceless dipoles of 6 defects in Si and diamond by 26%, with every clear sign right. Most of those levels' shifts are largely the band's own. No other host was checked, and so no oxide or nitride.", "definitions": "Strain and stress are positive in tension. The conventional cell's a lies along x and its b in the plane of x and y, and tensors are listed as xx, yy, zz, yz, xz and xy. The elastic dipole is minus the formation energy's slope in the strain, with the atoms' chemical potentials fixed. The relaxation volume is that energy's slope in the pressure, where 1 Å³ is 6.24 meV/GPa. It's the crystal's change of volume at a fixed number of sites. An atom's listed neighbours are only its nearest, and may leave out bonds that are over about a tenth longer. A charged defect's values depend on where its electrons go, and have the Fermi level tied to the valence band's top unless they name the conduction band. Where a strain splits either edge, dipoles and slopes take its mean, while the series takes the highest valence state and the lowest conduction one. Under biaxial strain the crystal is a film on the named plane with a free face, and under uniaxial stress a bar along the named direction with free sides, both by linear elasticity. Slopes are for the printed orientation under each equivalent plane or direction. The series takes at each sign the one that lowers the energy most, as if the defect could turn. Each charge is oriented and turned by itself, so the difference of two charges' printed slopes needn't be a level's.", "notes": ["At the charge +2: In the search this pair lay above its separated parts at every Fermi level, so it isn't bound, and would last only while they can't move."], "host_crystal": {"space_group": "F-43m", "a_b_c_Å": {"HSE06": [5.683, 5.683, 5.683], "DD-r²SCAN": [5.658, 5.658, 5.658], "r²SCAN": [5.668, 5.668, 5.668]}, "volume_per_atom_Å3": {"HSE06": 22.95, "DD-r²SCAN": 22.64, "r²SCAN": 22.76}, "bulk_modulus_GPa": {"HSE06": 72, "DD-r²SCAN": 75, "r²SCAN": 72}, "elastic_constants_in_HSE06_GPa": {"C11": 117, "C12": 50, "C44": 60}, "band_gap_eV": {"HSE06": 1.29, "DD-r²SCAN": 1.4, "r²SCAN": 0.96}, "gap_under_pressure_meV_per_GPa": {"HSE06": 118.0, "DD-r²SCAN": 113.3, "r²SCAN": 110.7, "G₀W₀": 123.9}, "dipole_to_add_per_unit_charge_for_the_conduction_band_in_HSE06_eV": [8.5, 8.5, 8.5, 0.0, 0.0, 0.0]}, "states": [{"charge": 2, "net_spin_μB": 0, "structure_in_HSE06": {"point_group_within_0.04_Å": "m", "in_words": "One Sn has 1 O at 2.13 Å and 3 As at 2.59 to 2.64 Å, and lies 0.27 Å from a site of Ga, which in the perfect crystal has 4 neighbours at a mean 2.46 Å. One O has 2 Ga at 2.05 Å and 1 Sn at 2.13 Å, and lies 0.52 Å from a site of As, which in the perfect crystal has 4 neighbours at a mean 2.46 Å. The host's other largest moves are Ga by 0.51 Å.", "nearest_atoms_Å": ["O 0.76 0.53 -0.53", "Sn -0.76 -0.53 0.53", "Ga 1.77 1.98 0.51", "Ga 1.77 -0.51 -1.98", "As 0.54 -2.12 2.12", "As -2.40 -2.03 -0.89", "As -2.40 0.89 2.03", "Ga -1.29 2.53 -2.53"]}, "Bader_charges_and_volumes_in_HSE06": "Sn +1.15 e and 23.0 Å³; O -1.30 e and 17.7 Å³; the perfect host's As -0.81 e and 29.4 Å³; the perfect host's Ga +0.81 e and 16.5 Å³", "elastic_dipole_eV": {"HSE06": [0.2, -0.1, -0.1, -3.7, 3.6, -3.6], "DD-r²SCAN": [0.5, 0.0, 0.0, -3.6, 3.4, -3.4], "r²SCAN": [0.7, 0.2, 0.2, -3.4, 3.3, -3.3]}, "relaxation_volume_Å3": {"HSE06": -0.1, "DD-r²SCAN": 0.4, "r²SCAN": 0.8}, "relaxation_volume_with_the_Fermi_level_at_the_conduction_band_Å3": {"HSE06": 37.7, "DD-r²SCAN": 36.7, "r²SCAN": 36.3}, "slopes_of_the_formation_energy": {"meV_per_%_of_biaxial_strain": {"(0 0 1), (0 1 0)": {"HSE06": -1, "DD-r²SCAN": -5, "r²SCAN": -7}, "(1 0 0)": {"HSE06": 4, "DD-r²SCAN": 3, "r²SCAN": 2}}, "meV_per_%_of_strain_under_uniaxial_stress": {"[1 1 0], [1 0 -1]": {"HSE06": 36, "DD-r²SCAN": 33, "r²SCAN": 30}, "[1 -1 0], [1 0 1]": {"HSE06": -37, "DD-r²SCAN": -37, "r²SCAN": -37}, "[0 1 1]": {"HSE06": 40, "DD-r²SCAN": 38, "r²SCAN": 35}, "[0 1 -1]": {"HSE06": -36, "DD-r²SCAN": -35, "r²SCAN": -34}}}}, {"charge": 0, "net_spin_μB": 0, "structure_in_HSE06": {"point_group_within_0.04_Å": "3m", "in_words": "One Sn has 3 As at 2.67 Å and 1 O at 3.01 Å, and lies 0.34 Å from a site of Ga, which in the perfect crystal has 4 neighbours at a mean 2.46 Å. One O has 3 Ga at 1.99 Å, and lies 0.89 Å from a site of As, which in the perfect crystal has 4 neighbours at a mean 2.46 Å. The host's other largest moves are Ga by 0.34 Å, Ga by 0.34 Å and Ga by 0.34 Å.", "nearest_atoms_Å": ["O 0.87 0.87 -0.87", "Sn -0.87 -0.87 0.87", "Ga -0.74 1.70 -1.70", "Ga 1.69 1.69 0.74", "Ga 1.70 -0.74 -1.70", "As -2.55 -2.55 -0.33", "As 0.33 -2.55 2.55", "As -2.55 0.33 2.55"]}, "Bader_charges_and_volumes_in_HSE06": "Sn +0.61 e and 28.0 Å³; O -1.33 e and 14.9 Å³", "elastic_dipole_eV": {"HSE06": [-5.2, -5.2, -5.2, -5.1, -5.1, 5.1], "DD-r²SCAN": [-5.0, -5.0, -5.0, -5.2, -5.2, 5.2], "r²SCAN": [-4.7, -4.7, -4.7, -5.0, -5.0, 5.0]}, "relaxation_volume_Å3": {"HSE06": -11.5, "DD-r²SCAN": -10.6, "r²SCAN": -10.3}, "slopes_of_the_formation_energy": {"meV_per_%_of_biaxial_strain": {"(0 0 1), (0 1 0), (1 0 0)": {"HSE06": 60, "DD-r²SCAN": 57, "r²SCAN": 54}}, "meV_per_%_of_strain_under_uniaxial_stress": {"[1 1 0], [1 0 -1], [0 1 -1]": {"HSE06": -23, "DD-r²SCAN": -25, "r²SCAN": -25}, "[1 -1 0], [0 1 1], [1 0 1]": {"HSE06": 81, "DD-r²SCAN": 81, "r²SCAN": 77}}}}], "levels": [{"transition": "(+2/0)", "notes": ["In r²SCAN it lies outside the gap."], "above_the_valence_band_eV": {"HSE06": 0.22, "DD-r²SCAN": 0.17, "r²SCAN": -0.01}, "growth_of_its_distance_from_the_valence_band_meV_per_GPa": {"HSE06": -36, "DD-r²SCAN": -34, "r²SCAN": -35}, "growth_of_its_distance_from_the_conduction_band_meV_per_GPa": {"HSE06": 154, "DD-r²SCAN": 148, "r²SCAN": 146}}], "agreement_of_the_methods": "Each of the defect's volumes and slopes has 3 methods. Of the 12 that aren't close to zero, they differ on the sign of 1 (the volume of the charge +2), and their range is a median 8% of the largest size. They agree on the order of the charges' volumes.", "series_in_HSE06": {"hydrostatic_pressure": {"volume_change_%": [-1.5, 0.0, 1.5], "pressure_GPa": [1.12, 0.0, -1.04], "band_gap_eV": [1.413, 1.285, 1.158], "charge_+2": {"change_in_formation_energy_meV": [-2, 0, -1], "the_same_at_the_conduction_band_meV": [254, 0, -255], "mean_distance_from_Sn_to_its_1_nearest_O_Å": [2.13, 2.135, 2.14], "mean_distance_from_O_to_its_2_nearest_Ga_Å": [2.039, 2.048, 2.057]}, "charge_0": {"change_in_formation_energy_meV": [-81, 0, 75], "mean_distance_from_Sn_to_its_3_nearest_As_Å": [2.655, 2.666, 2.677], "mean_distance_from_O_to_its_3_nearest_Ga_Å": [1.982, 1.99, 1.997]}, "(+2/0)_above_the_valence_band_eV": [0.182, 0.222, 0.259]}, "biaxial_strain_on_(0 0 1)_unless_another_is_named": {"strain_%": [-2.0, -1.0, 0.0, 1.0, 2.0], "stress_GPa": [-2.67, -1.29, 0.0, 1.2, 2.32], "volume_change_per_unit_strain": 1.15, "band_gap_eV": [1.393, 1.343, 1.285, 1.115, 0.947], "rise_of_the_valence_top_beyond_its_mean_slope_meV": [83, 39, 0, 72, 139], "what_spin–orbit_coupling_would_add_to_that_rise_meV": [1, 0, 0, -30, -49], "charge_+2": {"plane": ["(1 0 0)", "(1 0 0)", null, "(0 0 1)", "(0 0 1)"], "change_in_formation_energy_meV": [128, 67, 0, 135, 251], "the_same_at_the_conduction_band_meV": [344, 183, 0, -205, -425], "mean_distance_from_Sn_to_its_1_nearest_O_Å": [2.139, 2.138, 2.135, 2.141, 2.148], "mean_distance_from_O_to_its_2_nearest_Ga_Å": [2.024, 2.036, 2.048, 2.053, 2.058]}, "charge_0": {"change_in_formation_energy_meV": [-177, -71, 0, 50, 86], "mean_distance_from_Sn_to_its_3_nearest_As_Å": [2.65, 2.658, 2.666, 2.674, 2.684], "mean_distance_from_O_to_its_3_nearest_Ga_Å": [1.978, 1.983, 1.99, 1.996, 2.003]}, "(+2/0)_above_the_valence_band_eV": [0.069, 0.152, 0.222, 0.179, 0.139]}, "uniaxial_stress_along_[1 1 0]_unless_another_is_named": {"strain_%": [-1.0, 0.0, 1.0], "stress_GPa": [-1.25, 0.0, 1.19], "volume_change_per_unit_strain": 0.56, "band_gap_eV": [1.271, 1.285, 1.201], "rise_of_the_valence_top_beyond_its_mean_slope_meV": [60, 0, 34], "what_spin–orbit_coupling_would_add_to_that_rise_meV": [-25, 0, -7], "charge_+2": {"direction": ["[0 1 1]", null, "[1 -1 0]"], "change_in_formation_energy_meV": [77, 0, 27], "the_same_at_the_conduction_band_meV": [49, 0, -142], "mean_distance_from_Sn_to_its_1_nearest_O_Å": [2.136, 2.135, 2.133], "mean_distance_from_O_to_its_2_nearest_Ga_Å": [2.037, 2.048, 2.048]}, "charge_0": {"direction": ["[1 -1 0]", null, "[1 1 0]"], "change_in_formation_energy_meV": [-84, 0, -29], "mean_distance_from_Sn_to_its_3_nearest_As_Å": [2.661, 2.666, 2.669], "mean_distance_from_O_to_its_3_nearest_Ga_Å": [1.984, 1.99, 1.991]}, "(+2/0)_above_the_valence_band_eV": [0.141, 0.222, 0.194]}}, "run_times": ["HSE06 relaxation and search for lower states of the perfect supercell, in the DFT code (256 atoms): 126 s on one H200.", "HSE06 relaxation and search for lower states, in the DFT code, 2 runs (256 atoms): 135 to 139 s each on one H100.", "HSE06 relaxations and searches for lower states under strain of the perfect supercell, in the DFT code (256 atoms): 252 s on one H100.", "HSE06 relaxations and searches for lower states under strain of the perfect supercell, in the DFT code, 5 runs (256 atoms): 242 to 463 s each on one H200.", "HSE06 relaxations and searches for lower states under strain, in the DFT code, 2 runs (256 atoms): 1,037 to 1,044 s each on one H100.", "DD-r²SCAN relaxation and search for lower states of the perfect supercell, in the DFT code (256 atoms): 180 s on one H100.", "DD-r²SCAN relaxation and search for lower states, in the DFT code, 2 runs (256 atoms): 167 to 168 s each on one H100.", "r²SCAN relaxation and search for lower states of the perfect supercell, in the DFT code (256 atoms): 332 s on 32 vCPUs (AMD EPYC).", "r²SCAN relaxation and search for lower states, in the DFT code, 2 runs (256 atoms): 684 to 755 s each on 32 vCPUs (AMD EPYC 9755, Intel Xeon 6975P-C)."]}